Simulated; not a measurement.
{"title": "H dissolved in ZrN, between its sites and at its vacancies", "series": ["H in conducting nitrides, at vacancies", "H in conducting nitrides, between the sites", "Light impurities in ZrN, at N vacancies", "Light impurities in ZrN, at Zr vacancies", "Light impurities in ZrN, between the sites"], "method": "Plane-wave PAW DFT in VASP 6.6.1, in a neutral periodic cell of the ideal crystal, of fixed size, with no spin–orbit coupling. The supercells have no spin, though PBEsol tested the guest's main structures for a moment. The learned potentials PET-OMat-S 1.0 and PET-MAD-S 1.6 proposed structures and shaped the optimiser's steps, and give none of the values. r²SCAN relaxed them with quicker settings: a coarse 2×2×2 k-mesh, a smearing of 0.2 eV, a cutoff of 400 eV, and softer PAW datasets, some with fewer semicore shells. Those also gave the guest's force constants, by central differences with the host held still. Its final energies are single points at 500 eV, with the recommended or harder datasets, on a 6×6×6 mesh in the coarse mesh's density (Harris's energy), extrapolated from a smearing of 0.1 eV to none. For those each structure was given any symmetry that it had within 0.1 Å, and stretched to those datasets' lattice, which was relaxed at 800 eV. r²SCAN+rVV10, PBEsol and RPBE gave single points at those structures on the coarse mesh, stretched to each one's own lattice (for r²SCAN+rVV10 only to first order, by the pressure), and take r²SCAN's correction for the mesh and its force constants. Each relaxed its own gases and elements.", "search": "Each potential relaxed the guest from starts all over the crystal and within 2.8 Å of each vacancy, and shook the lowest forms. Forms with a neighbour of another element in the vacancy, and the guest at that neighbour's site, were also sought. r²SCAN screened the unlike low ones by single points, and relaxed the likeliest. A lower form can be missed, and the guest meets no other defect or guest. Twenty random cases were searched again, harder and from another seed but with the same potentials. They gave no lower interstitial, and one trap that was 0.04 eV lower. ", "definitions": "A solution energy is that of putting one guest atom in the crystal, in the lowest form found, and is positive where that costs energy. It's static unless it has the zero-point energies, of the guest and the gas alone. At a vacancy the guest may take the empty site or lie beside it, and the removed atom joins its own pure element (N₂ gas; hexagonal close-packed Zr), so those energies are lower in a crystal that is poor in that element, and the sites are not for one equilibrium. A binding energy is that gained when an interstitial guest meets a vacancy that is already there. A solubility is the guests per host atom in equilibrium with 1 bar of each named gas, for an ideal gas and guests that don't meet. Above about −2 it only says how far the guest's activity must fall for the solution to be dilute, and any compound that the guest forms with the host would cap it. Values at a temperature count the guest's own harmonic vibrations and its equivalent places, but not the host's vibrations, expansion, melting or changes of phase, which can be worth a decade or two. A relaxation volume is the defect's swelling of the crystal at a fixed shape: the rise in the cell's pressure times its volume, over the bulk modulus for an even scaling of the perfect crystal. A free crystal's can differ much where the crystal is anisotropic or its atoms shift under pressure, and a small one even in sign. The strain energy is roughly what the even swelling would release, and hasn't been taken off.", "known_errors": "We found no sound measurement for this sort of guest and host, so these values are unchecked. In tests, a still finer mesh moved solution and binding energies by up to 0.07 eV (6%) in eight cases, harder datasets at 600 eV by up to 0.04 eV (1%) in six, and a self-consistent density moved five solution energies by up to 0.03 eV (1%). Seventeen metals' vacancies were within 3% of a second program's. The fine mesh's own correction can be 0.6 eV (20 to 60%), so the other methods, which borrow it, aren't wholly independent. The cell's size wasn't tested. Relaxation volumes come from the coarse mesh, and were up to 12% off for five interstitials, and probably about 20% for copper's vacancy, though one doubtful test gave 50%.", "host": {"name": "ZrN", "structure": "rock salt", "space_group": "Fm-3m (225)", "r²SCAN lattice constants, Å": [4.586, 4.586, 4.586], "r²SCAN bulk modulus, under a uniform stretch with no relaxation, GPa": 263, "supercell": "128 sites, about 13 Å or more from their images", "formation energy, eV per atom": {"r²SCAN": -1.94, "r²SCAN+rVV10": -2.03, "PBEsol": -1.94, "RPBE": -1.55}, "r²SCAN mean Bader charges, e": {"Zr": 1.96, "N": -1.96}}, "forms": {"as an interstitial": {"solution energy, eV": {"from H₂ gas": {"static": {"r²SCAN": 1.39, "r²SCAN+rVV10": 1.36, "PBEsol": 1.36, "RPBE": 1.55}, "with zero-point energies": {"r²SCAN": 1.51, "r²SCAN+rVV10": 1.48, "PBEsol": 1.48, "RPBE": 1.67}}}, "agreement": "r²SCAN, r²SCAN+rVV10, PBEsol and RPBE put the static solution energy from H₂ gas from 1.36 to 1.55 eV, a spread of 14% of r²SCAN's value.", "log₁₀ of the solubility in this form": {"under H₂": {"100 °C": {"r²SCAN": -23.2, "r²SCAN+rVV10": -22.8, "PBEsol": -22.8, "RPBE": -25.3}, "400 °C": {"r²SCAN": -14.5, "r²SCAN+rVV10": -14.3, "PBEsol": -14.3, "RPBE": -15.7}, "800 °C": {"r²SCAN": -10.5, "r²SCAN+rVV10": -10.4, "PBEsol": -10.4, "RPBE": -11.2}}}, "r²SCAN's lowest form": {"form": "The guest lies 1.99 Å from the nearest site, which is one of N.", "guest's nearest atoms' distances, Å": {"Zr": [1.96, 1.96, 1.96, 1.96], "N": [2.12, 2.12, 2.12, 2.12]}, "guest's Bader charge, e": -0.51, "guest's Bader volume, Å³": 3.6, "quanta of the guest's vibrations, meV": [170, 170, 170], "relaxation volume, Å³": 3.0, "strain energy of the fixed cell, eV": 0.0, "atoms around the guest (x y z from it, Å)": "Zr -1.13 -1.13 1.13; Zr -1.13 1.13 -1.13; Zr 1.13 -1.13 -1.13; Zr 1.13 1.13 1.13; N -1.23 -1.23 -1.23; N -1.23 1.23 1.23; N 1.23 -1.23 1.23; N 1.23 1.23 -1.23"}}, "at the N vacancy": {"lone vacancy's formation energy, eV": {"r²SCAN": 3.48, "r²SCAN+rVV10": 3.66, "PBEsol": 3.41, "RPBE": 2.63}, "solution energy, with the making of the vacancy, eV": {"from H₂ gas": {"static": {"r²SCAN": 3.0, "r²SCAN+rVV10": 3.12, "PBEsol": 2.78, "RPBE": 2.37}, "with zero-point energies": {"r²SCAN": 3.01, "r²SCAN+rVV10": 3.13, "PBEsol": 2.79, "RPBE": 2.38}}}, "binding energy, eV": {"static": {"r²SCAN": 1.87, "r²SCAN+rVV10": 1.9, "PBEsol": 1.99, "RPBE": 1.81}, "with zero-point energies": {"r²SCAN": 1.98, "r²SCAN+rVV10": 2.01, "PBEsol": 2.1, "RPBE": 1.92}}, "agreement": "r²SCAN, r²SCAN+rVV10, PBEsol and RPBE put the static binding energy from 1.81 to 1.99 eV, a spread of 10% of r²SCAN's value.", "log₁₀ of the vacancies per host atom that would trap half of the guests": {"100 °C": {"r²SCAN": -26.8, "r²SCAN+rVV10": -27.2, "PBEsol": -28.4, "RPBE": -26.0}, "400 °C": {"r²SCAN": -15.0, "r²SCAN+rVV10": -15.2, "PBEsol": -15.9, "RPBE": -14.6}, "800 °C": {"r²SCAN": -9.6, "r²SCAN+rVV10": -9.8, "PBEsol": -10.2, "RPBE": -9.4}}, "in r²SCAN": {"form": "The guest is on a site of N, 0.0 Å from its centre.", "guest's nearest atoms' distances, Å": {"Zr": [2.31, 2.31, 2.31, 2.31, 2.31, 2.31]}, "guest's Bader charge, e": -0.93, "guest's Bader volume, Å³": 7.4, "quanta of the guest's vibrations, meV": [98, 98, 98], "relaxation volume, Å³": 0.1, "strain energy of the fixed cell, eV": 0.0, "atoms around the guest (x y z from it, Å)": "Zr -2.31 0.00 0.00; Zr 0.00 -2.31 0.00; Zr 0.00 0.00 2.31; Zr 0.00 0.00 -2.31; Zr 0.00 2.31 0.00; Zr 2.31 0.00 0.00; N 0.00 2.31 2.31; N 0.00 -2.31 -2.31; N 2.31 0.00 2.31; N 2.31 -2.31 0.00; N -2.31 0.00 -2.31; N -2.31 2.31 0.00; N 2.31 2.31 0.00; N 2.31 0.00 -2.31; N 0.00 2.31 -2.31; N -2.31 -2.31 0.00; N -2.31 0.00 2.31; N 0.00 -2.31 2.31"}}, "at the Zr vacancy": {"lone vacancy's formation energy, eV": {"r²SCAN": 2.6, "r²SCAN+rVV10": 2.85, "PBEsol": 3.43, "RPBE": 2.4}, "solution energy, with the making of the vacancy, eV": {"from H₂ gas": {"static": {"r²SCAN": 3.33, "r²SCAN+rVV10": 3.52, "PBEsol": 3.85, "RPBE": 3.17}, "with zero-point energies": {"r²SCAN": 3.47, "r²SCAN+rVV10": 3.67, "PBEsol": 4.0, "RPBE": 3.32}}}, "binding energy, eV": {"static": {"r²SCAN": 0.66, "r²SCAN+rVV10": 0.69, "PBEsol": 0.94, "RPBE": 0.77}, "with zero-point energies": {"r²SCAN": 0.64, "r²SCAN+rVV10": 0.66, "PBEsol": 0.91, "RPBE": 0.75}}, "agreement": "r²SCAN, r²SCAN+rVV10, PBEsol and RPBE put the static binding energy from 0.66 to 0.94 eV, a spread of 42% of r²SCAN's value.", "log₁₀ of the vacancies per host atom that would trap half of the guests": {"100 °C": {"r²SCAN": -9.4, "r²SCAN+rVV10": -9.8, "PBEsol": -13.1, "RPBE": -11.0}, "400 °C": {"r²SCAN": -5.7, "r²SCAN+rVV10": -5.9, "PBEsol": -7.8, "RPBE": -6.6}, "800 °C": {"r²SCAN": -4.0, "r²SCAN+rVV10": -4.1, "PBEsol": -5.3, "RPBE": -4.5}}, "in r²SCAN": {"form": "The guest lies 1.08 Å from the nearest site, which is one of N. Site with no atom of its own within 0.7 Å: Zr (1.2 Å from the guest).", "guest's nearest atoms' distances, Å": {"N": [1.04]}, "guest's Bader charge, e": 0.45, "guest's Bader volume, Å³": 2.8, "quanta of the guest's vibrations, meV": [84, 84, 392], "relaxation volume, Å³": -1.9, "strain energy of the fixed cell, eV": 0.0, "atoms around the guest (x y z from it, Å)": "N -1.04 0.00 0.00; Zr -1.05 0.00 -2.35; Zr -1.05 2.35 0.00; Zr -1.05 -2.35 0.00; Zr -1.05 0.00 2.35; N 1.20 2.37 0.00; N 1.20 0.00 -2.37; N 1.20 0.00 2.37; N 1.20 -2.37 0.00; Zr 1.21 2.25 2.25; Zr 1.21 -2.25 -2.25; Zr 1.21 2.25 -2.25; Zr 1.21 -2.25 2.25; N -1.08 2.29 -2.29; N -1.08 -2.29 2.29; N -1.08 2.29 2.29; N -1.08 -2.29 -2.29; Zr -3.42 0.00 0.00"}}}, "run_times": ["a perfect crystal, relaxed in r²SCAN in VASP, 3 runs (2 atoms): 53 to 218 s each on 32 vCPUs (AMD EPYC).", "a perfect crystal, relaxed in PBEsol in VASP, 2 runs (2 atoms): 59 to 96 s each on 32 vCPUs (AMD EPYC).", "a perfect crystal, relaxed in RPBE in VASP, 2 runs (2 atoms): 71 to 82 s each on 32 vCPUs (AMD EPYC).", "a perfect crystal, relaxed in r²SCAN+rVV10 in VASP, 2 runs (2 atoms): 97 to 293 s each on 32 vCPUs (AMD EPYC, Intel Xeon).", "a reference gas, relaxed in r²SCAN in VASP, with its vibrations, 2 runs (2 atoms): 197 to 351 s each on 16 vCPUs (AMD EPYC).", "a reference gas, relaxed in PBEsol in VASP, with its vibrations, 2 runs (2 atoms): 131 to 195 s each on 16 vCPUs (AMD EPYC).", "a reference gas, relaxed in RPBE in VASP, with its vibrations, 2 runs (2 atoms): 90 to 185 s each on 16 vCPUs (AMD EPYC).", "a reference gas, relaxed in r²SCAN+rVV10 in VASP, with its vibrations, 2 runs (2 atoms): 550 to 1,448 s each on 16 vCPUs (AMD EPYC).", "single points in r²SCAN and r²SCAN+rVV10 in VASP, with Bader charges by critic2, and r²SCAN's levels on the fine mesh, 8 runs (127 to 129 atoms): 3,457 to 7,371 s each on 32 vCPUs (AMD EPYC, Intel Xeon).", "a PBEsol single point in VASP, on the coarse mesh, 8 runs (127 to 129 atoms): 783 to 1,409 s each on 16 vCPUs (AMD EPYC, Intel Xeon).", "a RPBE single point in VASP, on the coarse mesh, 8 runs (127 to 129 atoms): 791 to 2,086 s each on 16 vCPUs (AMD EPYC, Intel Xeon).", "a search for forms and paths with the learned potential PET-OMat-S 1.0, which only proposes structures (129 atoms): 519 s on 8 vCPUs (AMD EPYC).", "a search for forms and paths with the learned potential PET-MAD-S 1.6, which only proposes structures (129 atoms): 432 s on 8 vCPUs (AMD EPYC).", "the choice of the next runs, with any further paths from the learned potential PET-OMat-S 1.0, 3 runs: 1 to 2 s each on 4 vCPUs (AMD EPYC, Intel Xeon).", "a r²SCAN single point in VASP, to screen a proposed structure, 8 runs (128 to 129 atoms): 1,092 to 1,556 s each on 16 vCPUs (AMD EPYC).", "a r²SCAN relaxation in VASP, with the guest's force constants, 3 runs (128 to 129 atoms): 2,806 to 6,017 s each on 32 vCPUs (AMD EPYC, Intel Xeon).", "a r²SCAN search for a saddle in VASP, with the guest's force constants and a descent to its ends, 2 runs (129 atoms): 4,914 to 8,104 s each on 32 vCPUs (AMD EPYC).", "PBEsol single points in VASP, with and without spin, 4 runs (128 to 129 atoms): 2,042 to 3,673 s each on 16 vCPUs (AMD EPYC, Intel Xeon).", "a search for single sites' forms with the learned potential PET-MAD-S 1.6, which only proposes structures, 2 runs (127 atoms): 425 to 513 s each on 4 vCPUs (AMD EPYC).", "a search for single sites' forms with the learned potential PET-OMat-S 1.0, which only proposes structures, 2 runs (127 atoms): 421 to 538 s each on 4 vCPUs (AMD EPYC).", "a r²SCAN relaxation in VASP, 2 runs (127 atoms): 2,337 to 2,758 s each on 32 vCPUs (AMD EPYC).", "a search for the guest's forms at a vacancy with the learned potential PET-OMat-S 1.0, which only proposes structures, 4 runs (128 atoms): 125 to 166 s each on 8 vCPUs (AMD EPYC, Intel Xeon).", "a search for the guest's forms at a vacancy with the learned potential PET-MAD-S 1.6, which only proposes structures, 2 runs (128 atoms): 142 to 185 s each on 8 vCPUs (AMD EPYC)."]}